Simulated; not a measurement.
{"formula": "Sr3Sc2MoO9", "space_group": "C2/m", "property": "infrared spectrum", "method": {"name": "r²SCAN, from the harmonic vibrations at Γ and the Born charges", "program": "dft", "known_error": "In our tests of r²SCAN on 200 measured infrared and Raman lines of 41 crystals, half of the frequencies were within 1.6% and nine in ten within 7%, soft ones worst, but no intensity was compared with a measurement."}, "notes": ["By symmetry, the optical modes are 24Ag + 18Bg, seen in Raman spectra alone; and 17Au + 28Bu, seen in infrared spectra alone.", "Only a few kinds of bond are examined in naming a mode's motion, so it may also stretch others.", "The lines are at their harmonic, transverse frequencies, and a negative one is imaginary. Stability away from Γ wasn't calculated. Intensities are areas, averaged over directions and for a mole of the formula as it's written. A relative one has the largest as 100, and is null where symmetry forbids the line. Brackets give the direction of the field that is absorbed. Only the main shares of the kinetic energy are given.", "The remaining notes are on the crystal's structure and ground state.", "The gap in r²SCAN is typically 20 to 30% too narrow, by our tests."], "caution": "Some of these results are doubtful; see the notes after them.", "structure": {"cell": {"a": 17.886, "b": 8.141, "c": 5.652, "beta": 108.36}, "sites": [["Sr", "4g", 0, 0.2378, 0], ["Sr", "8j", 0.1607, 0.243, 0.6675], ["Sc", "2c", 0, 0, 0.5], ["Sc", "2d", 0, 0.5, 0.5], ["Sc", "4i", 0.1664, 0, 0.1705], ["Mo", "4i", 0.3331, 0, 0.829], ["O", "4h", 0, 0.2542, 0.5], ["O", "4i", 0.0721, 0, 0.8703], ["O", "4i", 0.1033, 0, 0.4004], ["O", "4i", 0.2409, 0, 0.9312], ["O", "4i", 0.2743, 0, 0.484], ["O", "4i", 0.3978, 0, 0.1746], ["O", "4i", 0.4278, 0, 0.7395], ["O", "8j", 0.1705, 0.2631, 0.1709]], "relaxed_in": "r²SCAN", "starting_structure": "a guess, made by putting other elements into another crystal's structure, and relaxing or resizing it with learned potentials"}, "values": {"infrared_active_lines": 45, "strongest_line_cm-1": null, "as_calculated_for_the_unstable_structure": {"strongest_line_cm-1": 579, "its_intensity_km_per_mol": 2045, "total_intensity_km_per_mol": 20649, "highest_polar_longitudinal_frequency_cm-1": 805, "lines": [{"frequency_cm-1": -49, "symmetry": "Bg", "relative_intensity": null, "raman_active": true, "kinetic_energy": "O 85%, Sr 15%"}, {"frequency_cm-1": -35, "symmetry": "Bg", "relative_intensity": null, "raman_active": true, "kinetic_energy": "O 87%"}, {"frequency_cm-1": 80, "symmetry": "Bu (⊥ b)", "relative_intensity": 5, "raman_active": false, "kinetic_energy": "Sr 83%"}, {"frequency_cm-1": 84, "symmetry": "Bg", "relative_intensity": null, "raman_active": true, "kinetic_energy": "Sr 82%"}, {"frequency_cm-1": 86, "symmetry": "Ag", "relative_intensity": null, "raman_active": true, "kinetic_energy": "Sr 83%"}, {"frequency_cm-1": 87, "symmetry": "Bg", "relative_intensity": null, "raman_active": true, "kinetic_energy": "Sr 91%"}, {"frequency_cm-1": 88, "symmetry": "Bu (⊥ b)", "relative_intensity": 6, "raman_active": false, "kinetic_energy": "Sr 76%"}, {"frequency_cm-1": 90, "symmetry": "Au (∥ b)", "relative_intensity": 0, "raman_active": false, "kinetic_energy": "Sr 87%"}, {"frequency_cm-1": 95, "symmetry": "Au (∥ b)", "relative_intensity": 0, "raman_active": false, "kinetic_energy": "Sr 93%"}, {"frequency_cm-1": 98, "symmetry": "Ag", "relative_intensity": null, "raman_active": true, "kinetic_energy": "Sr 73%"}, {"frequency_cm-1": 100, "symmetry": "Bg", "relative_intensity": null, "raman_active": true, "kinetic_energy": "Sr 87%"}, {"frequency_cm-1": 105, "symmetry": "Ag", "relative_intensity": null, "raman_active": true, "kinetic_energy": "Sr 77%, O 15%"}, {"frequency_cm-1": 105, "symmetry": "Bu (⊥ b)", "relative_intensity": 16, "raman_active": false, "kinetic_energy": "Sr 61%, O 24%"}, {"frequency_cm-1": 106, "symmetry": "Au (∥ b)", "relative_intensity": 0, "raman_active": false, "kinetic_energy": "Sr 93%"}, {"frequency_cm-1": 118, "symmetry": "Bu (⊥ b)", "relative_intensity": 59, "raman_active": false, "kinetic_energy": "Sr 52%, O 40%"}, {"frequency_cm-1": 122, "symmetry": "Bu (⊥ b)", "relative_intensity": 33, "raman_active": false, "kinetic_energy": "Sr 54%, O 30%"}, {"frequency_cm-1": 134, "symmetry": "Bg", "relative_intensity": null, "raman_active": true, "kinetic_energy": "Sr 70%"}, {"frequency_cm-1": 135, "symmetry": "Bg", "relative_intensity": null, "raman_active": true, "kinetic_energy": "Sr 72%"}, {"frequency_cm-1": 143, "symmetry": "Ag", "relative_intensity": null, "raman_active": true, "kinetic_energy": "Sr 96%"}, {"frequency_cm-1": 146, "symmetry": "Bg", "relative_intensity": null, "raman_active": true, "kinetic_energy": "Sr 35%, Mo 30%, O 20%"}, {"frequency_cm-1": 156, "symmetry": "Au (∥ b)", "relative_intensity": 12, "raman_active": false, "kinetic_energy": "Sr 43%, O 26%, Mo 24%"}, {"frequency_cm-1": 157, "symmetry": "Ag", "relative_intensity": null, "raman_active": true, "kinetic_energy": "O 51%, Mo 33%"}, {"frequency_cm-1": 173, "symmetry": "Bu (⊥ b)", "relative_intensity": 14, "raman_active": false, "kinetic_energy": "O 62%, Mo 19%, Sc 16%"}, {"frequency_cm-1": 178, "symmetry": "Au (∥ b)", "relative_intensity": 83, "raman_active": false, "kinetic_energy": "Sc 50%, O 33%"}, {"frequency_cm-1": 180, "symmetry": "Ag", "relative_intensity": null, "raman_active": true, "kinetic_energy": "O 47%, Mo 42%"}, {"frequency_cm-1": 182, "symmetry": "Au (∥ b)", "relative_intensity": 19, "raman_active": false, "kinetic_energy": "O 91%"}, {"frequency_cm-1": 182, "symmetry": "Bu (⊥ b)", "relative_intensity": 5, "raman_active": false, "kinetic_energy": "O 77%"}, {"frequency_cm-1": 184, "symmetry": "Bg", "relative_intensity": null, "raman_active": true, "kinetic_energy": "O 75%, Sr 24%"}, {"frequency_cm-1": 196, "symmetry": "Au (∥ b)", "relative_intensity": 6, "raman_active": false, "kinetic_energy": "O 77%, Sr 20%"}, {"frequency_cm-1": 200, "symmetry": "Ag", "relative_intensity": null, "raman_active": true, "kinetic_energy": "O 92%"}, {"frequency_cm-1": 208, "symmetry": "Bu (⊥ b)", "relative_intensity": 4, "raman_active": false, "kinetic_energy": "O 64%, Sr 25%"}, {"frequency_cm-1": 208, "symmetry": "Bg", "relative_intensity": null, "raman_active": true, "kinetic_energy": "O 76%, Sc 21%"}, {"frequency_cm-1": 217, "symmetry": "Bu (⊥ b)", "relative_intensity": 44, "raman_active": false, "kinetic_energy": "Sc 52%, O 42%"}, {"frequency_cm-1": 222, "symmetry": "Ag", "relative_intensity": null, "raman_active": true, "kinetic_energy": "O 66%, Sr 21%"}, {"frequency_cm-1": 225, "symmetry": "Bu (⊥ b)", "relative_intensity": 22, "raman_active": false, "kinetic_energy": "O 58%, Sc 21%"}, {"frequency_cm-1": 228, "symmetry": "Ag", "relative_intensity": null, "raman_active": true, "kinetic_energy": "O 56%, Sc 35%"}, {"frequency_cm-1": 237, "symmetry": "Bu (⊥ b)", "relative_intensity": 25, "raman_active": false, "kinetic_energy": "O 84%"}, {"frequency_cm-1": 239, "symmetry": "Ag", "relative_intensity": null, "raman_active": true, "kinetic_energy": "O 77%"}, {"frequency_cm-1": 242, "symmetry": "Bu (⊥ b)", "relative_intensity": 32, "raman_active": false, "kinetic_energy": "O 62%, Sc 31%"}, {"frequency_cm-1": 246, "symmetry": "Au (∥ b)", "relative_intensity": 70, "raman_active": false, "kinetic_energy": "Sc 57%, O 39%"}, {"frequency_cm-1": 248, "symmetry": "Bu (⊥ b)", "relative_intensity": 21, "raman_active": false, "kinetic_energy": "Sc 43%, O 40%"}, {"frequency_cm-1": 258, "symmetry": "Bu (⊥ b)", "relative_intensity": 82, "raman_active": false, "kinetic_energy": "O 54%, Sc 42%"}, {"frequency_cm-1": 261, "symmetry": "Au (∥ b)", "relative_intensity": 0, "raman_active": false, "kinetic_energy": "O 100%"}, {"frequency_cm-1": 266, "symmetry": "Bg", "relative_intensity": null, "raman_active": true, "kinetic_energy": "O 73%, Sc 24%"}, {"frequency_cm-1": 287, "symmetry": "Bg", "relative_intensity": null, "raman_active": true, "kinetic_energy": "O 98%"}, {"frequency_cm-1": 290, "symmetry": "Bu (⊥ b)", "relative_intensity": 18, "raman_active": false, "kinetic_energy": "O 55%, Sc 40%"}, {"frequency_cm-1": 293, "symmetry": "Ag", "relative_intensity": null, "raman_active": true, "kinetic_energy": "O 56%, Sc 32%"}, {"frequency_cm-1": 294, "symmetry": "Au (∥ b)", "relative_intensity": 4, "raman_active": false, "kinetic_energy": "O 93%"}, {"frequency_cm-1": 308, "symmetry": "Au (∥ b)", "relative_intensity": 42, "raman_active": false, "kinetic_energy": "O 64%, Sc 27%"}, {"frequency_cm-1": 324, "symmetry": "Bg", "relative_intensity": null, "raman_active": true, "kinetic_energy": "O 73%"}, {"frequency_cm-1": 334, "symmetry": "Ag", "relative_intensity": null, "raman_active": true, "kinetic_energy": "O 52%, Sc 43%"}, {"frequency_cm-1": 335, "symmetry": "Bg", "relative_intensity": null, "raman_active": true, "kinetic_energy": "O 95%"}, {"frequency_cm-1": 342, "symmetry": "Bu (⊥ b)", "relative_intensity": 11, "raman_active": false, "kinetic_energy": "O 48%, Sc 41%"}, {"frequency_cm-1": 366, "symmetry": "Ag", "relative_intensity": null, "raman_active": true, "kinetic_energy": "O 77%, Mo 20%"}, {"frequency_cm-1": 368, "symmetry": "Bu (⊥ b)", "relative_intensity": 10, "raman_active": false, "kinetic_energy": "Sc 43%, Mo 32%, O 25%"}, {"frequency_cm-1": 374, "symmetry": "Bu (⊥ b)", "relative_intensity": 6, "raman_active": false, "kinetic_energy": "Sc 72%, O 20%", "motion": "stretches Sc–O"}, {"frequency_cm-1": 375, "symmetry": "Au (∥ b)", "relative_intensity": 2, "raman_active": false, "kinetic_energy": "Sc 53%, Mo 26%, O 21%"}, {"frequency_cm-1": 379, "symmetry": "Au (∥ b)", "relative_intensity": 0, "raman_active": false, "kinetic_energy": "O 71%, Sc 26%"}, {"frequency_cm-1": 385, "symmetry": "Bu (⊥ b)", "relative_intensity": 12, "raman_active": false, "kinetic_energy": "O 38%, Sc 37%, Mo 23%"}, {"frequency_cm-1": 392, "symmetry": "Ag", "relative_intensity": null, "raman_active": true, "kinetic_energy": "O 48%, Mo 28%, Sc 21%"}, {"frequency_cm-1": 397, "symmetry": "Bu (⊥ b)", "relative_intensity": 2, "raman_active": false, "kinetic_energy": "O 58%, Sc 29%"}, {"frequency_cm-1": 400, "symmetry": "Au (∥ b)", "relative_intensity": 0, "raman_active": false, "kinetic_energy": "O 99%"}, {"frequency_cm-1": 424, "symmetry": "Bg", "relative_intensity": null, "raman_active": true, "kinetic_energy": "O 98%"}, {"frequency_cm-1": 430, "symmetry": "Bg", "relative_intensity": null, "raman_active": true, "kinetic_energy": "O 99%"}, {"frequency_cm-1": 430, "symmetry": "Ag", "relative_intensity": null, "raman_active": true, "kinetic_energy": "O 94%"}, {"frequency_cm-1": 456, "symmetry": "Ag", "relative_intensity": null, "raman_active": true, "kinetic_energy": "O 86%"}, {"frequency_cm-1": 460, "symmetry": "Bu (⊥ b)", "relative_intensity": 3, "raman_active": false, "kinetic_energy": "O 82%, Sc 16%"}, {"frequency_cm-1": 464, "symmetry": "Bg", "relative_intensity": null, "raman_active": true, "kinetic_energy": "O 79%"}, {"frequency_cm-1": 480, "symmetry": "Au (∥ b)", "relative_intensity": 7, "raman_active": false, "kinetic_energy": "O 64%, Sc 32%"}, {"frequency_cm-1": 542, "symmetry": "Ag", "relative_intensity": null, "raman_active": true, "kinetic_energy": "O 97%", "motion": "stretches Sc–O and Mo–O"}, {"frequency_cm-1": 547, "symmetry": "Bu (⊥ b)", "relative_intensity": 51, "raman_active": false, "kinetic_energy": "O 91%", "motion": "stretches Sc–O"}, {"frequency_cm-1": 549, "symmetry": "Ag", "relative_intensity": null, "raman_active": true, "kinetic_energy": "O 97%", "motion": "stretches Mo–O and Sc–O"}, {"frequency_cm-1": 553, "symmetry": "Bu (⊥ b)", "relative_intensity": 57, "raman_active": false, "kinetic_energy": "O 95%", "motion": "stretches Mo–O"}, {"frequency_cm-1": 554, "symmetry": "Au (∥ b)", "relative_intensity": 0, "raman_active": false, "kinetic_energy": "O 87%", "motion": "stretches Sc–O"}, {"frequency_cm-1": 554, "symmetry": "Ag", "relative_intensity": null, "raman_active": true, "kinetic_energy": "O 95%", "motion": "stretches Sc–O"}, {"frequency_cm-1": 566, "symmetry": "Ag", "relative_intensity": null, "raman_active": true, "kinetic_energy": "O 95%", "motion": "stretches Sc–O"}, {"frequency_cm-1": 568, "symmetry": "Bu (⊥ b)", "relative_intensity": 89, "raman_active": false, "kinetic_energy": "O 94%", "motion": "stretches Sc–O"}, {"frequency_cm-1": 569, "symmetry": "Bg", "relative_intensity": null, "raman_active": true, "kinetic_energy": "O 86%", "motion": "stretches Mo–O"}, {"frequency_cm-1": 573, "symmetry": "Bu (⊥ b)", "relative_intensity": 13, "raman_active": false, "kinetic_energy": "O 94%", "motion": "stretches Sc–O and Mo–O"}, {"frequency_cm-1": 578, "symmetry": "Ag", "relative_intensity": null, "raman_active": true, "kinetic_energy": "O 91%", "motion": "stretches Mo–O and Sc–O"}, {"frequency_cm-1": 579, "symmetry": "Au (∥ b)", "relative_intensity": 100, "raman_active": false, "kinetic_energy": "O 89%", "motion": "stretches Sc–O and Mo–O"}, {"frequency_cm-1": 588, "symmetry": "Bu (⊥ b)", "relative_intensity": 21, "raman_active": false, "kinetic_energy": "O 95%", "motion": "stretches Mo–O and Sc–O"}, {"frequency_cm-1": 753, "symmetry": "Bu (⊥ b)", "relative_intensity": 0, "raman_active": false, "kinetic_energy": "O 95%", "motion": "stretches Sc–O"}, {"frequency_cm-1": 755, "symmetry": "Ag", "relative_intensity": null, "raman_active": true, "kinetic_energy": "O 96%", "motion": "stretches Sc–O"}, {"frequency_cm-1": 762, "symmetry": "Ag", "relative_intensity": null, "raman_active": true, "kinetic_energy": "O 92%", "motion": "stretches Sc–O and Mo–O"}, {"frequency_cm-1": 805, "symmetry": "Bu (⊥ b)", "relative_intensity": 0, "raman_active": false, "kinetic_energy": "O 99%", "motion": "stretches Mo–O and Sc–O"}, {"frequency_cm-1": 820, "symmetry": "Ag", "relative_intensity": null, "raman_active": true, "kinetic_energy": "O 100%", "motion": "stretches Mo–O and Sc–O"}]}}, "ground_state": {"method": "r²SCAN", "program": "dft", "energy_above_hull_meV_per_atom": 0, "magnetic_order": "none"}, "notes_on_the_results": {"notes": ["The second strongest line, at 568 cm⁻¹, is 89% as strong as the strongest, so a small error could make them change places. No line or strength counts as a value, since the structure is unstable.", "The Born charges, as means over directions and each element's atoms, are 2.52 for Sr, 4.66 for Sc, 7.84 for Mo and −2.75 for O. A line's dipole needn't follow from the mean Born charges, since their principal values run from −4.94 to −1.59 for O.", "An imaginary frequency means that in r²SCAN the crystal would distort along that vibration. Moving the atoms along the vibration at 49i cm⁻¹ would lower the space group to P-1."]}, "run_times": {"this_property": ["r²SCAN DFPT Γ-point phonons, permittivity and Born charges with their ground state (30 atoms, 48 k-points, further k-points of its own for the field's response): 94 s on 16 vCPUs (AMD EPYC)."]}}